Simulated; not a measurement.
{"formula": "Cs2NaAsS4", "space_group": "C2/m", "property": "orbital make-up of the electronic states", "method": {"name": "r²SCAN+rVV10, with Löwdin's projections of the states", "program": "our DFT code", "known_error": "In our tests on 61 crystals, our DFT code and VASP agreed within 0.05 eV on a centre and 1 point on a share nine times in ten, but another choice of orbitals often changes a share by 10 to 60% of itself, and typically moves a centre by 0.1 eV, or by 0.3 for an early metal's d and 0.7 for a metal's p."}, "notes": ["Our DFT code projects the states on free atoms' orbitals, made orthogonal by Löwdin's method, and our own script averages over energy, so counts and shares are approximate.", "A shell's centre is the mean energy of the middle 80% of its filled states, over all its element's atoms, and its marks are the means around their 10% and 90% points. Its count includes its share of the bonds, so a formally empty shell has one too.", "Energies are from the valence-band top, and states are counted down to −17 eV. A shell may have gaps between its marks, so its centre is a mean and needn't be a level. Weight in a distant band can pull a mark far out, and the centre too.", "The shares of the highest filled and the lowest empty state are means over any states that are degenerate with them. Those within 0.3 eV can differ, since a flatter band nearby can outweigh that state.", "The rest of the states lies in shells that aren't named, such as most elements' outer s, or in no orbital, as between the atoms. Most metals' empty p shells aren't projected on, so their neighbours' counts and shares take in part of that weight.", "The empty d shell of Cs isn't projected on, so the other atoms' shares take in part of that weight.", "These states are calculated without spin–orbit coupling, which would split Cs 5p.", "The remaining notes are on the crystal's structure and ground state.", "The gap in r²SCAN+rVV10 is typically 20 to 30% too narrow, by our tests."], "values": {"filled_shells": {"Cs 5p": {"electrons_per_atom": 6.0, "centre_eV": -7.46, "lower_mark_eV": -7.8, "upper_mark_eV": -7.2}, "As 4s": {"electrons_per_atom": 1.4, "centre_eV": -12.67, "lower_mark_eV": -14.9, "upper_mark_eV": -7.7}, "As 4p": {"electrons_per_atom": 2.7, "centre_eV": null, "lower_mark_eV": null, "upper_mark_eV": -3.8}, "S 3p": {"electrons_per_atom": 4.9, "centre_eV": -1.43, "lower_mark_eV": -4.7, "upper_mark_eV": -0.3}}, "shares_within_0.3_eV_of_the_valence_band_top_percent": {"S 3p": 98, "the rest": 2}, "shares_within_0.3_eV_of_the_conduction_band_bottom_percent": {"S 3p": 56, "As 4s": 25, "As 4p": 2, "the rest": 18}, "shares_of_the_highest_filled_state_percent": {"S 3p": 99, "the rest": 1}, "shares_of_the_lowest_empty_state_percent": {"S 3p": 52, "As 4s": 21, "the rest": 27}}, "structure": {"cell": {"a": 12.715, "b": 7.121, "c": 11.745, "beta": 111.26}, "sites": [["Cs", "4i", 0.0278, 1, 0.3139], ["Cs", "4i", 0.3234, 1, 0.9054], ["Na", "4i", 0.3451, 1, 0.5678], ["As", "4i", 0.3121, 1, 0.2631], ["S", "4i", 0.165, 1, 0.0974], ["S", "4i", 0.4659, 1, 0.2222], ["S", "8j", 0.1884, 0.2531, 0.6269]], "relaxed_in": "r²SCAN+rVV10", "starting_structure": "a guess, made by putting other elements into another crystal's structure, and relaxing or resizing it with learned potentials"}, "ground_state": {"method": "r²SCAN+rVV10", "program": "our DFT code", "energy_above_hull_meV_per_atom": 10, "magnetic_order": "none"}, "notes_on_the_results": {"notes": ["Part of As 4p lies far down, among the s bands, which pull its lower mark down to −11.9 eV, and can pull its centre too, which comes out at −6.43 eV, so neither is given as a value.", "The highest energy at which Cs 5p holds most of the states is −7.02 eV, and the next band begins 2.70 eV above that.", "The remaining notes are on the crystal's structure and ground state.", "The crystal's relaxation began in space group P-1 with 16 atoms in the primitive cell, and ended within 0.03 Å of the higher symmetry of space group C2/m."]}, "run_times": {"this_property": ["Our DFT code, r²SCAN+rVV10 single point with density of states (16 atoms, 48 k-points, 405-point k-mesh for the density of states): 33 s on 16 vCPUs (AMD EPYC)."]}}